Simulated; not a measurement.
{"formula": "Zr10AuBi6", "space_group": "P-31m", "property": "orbital make-up of the electronic states", "method": {"name": "r²SCAN, with Löwdin's projections of the states", "program": "our DFT code", "known_error": "In our tests on 61 crystals, our DFT code and VASP agreed within 0.05 eV on a centre and 1 point on a share nine times in ten, but another choice of orbitals often changes a share by 10 to 60% of itself, and typically moves a centre by 0.1 eV, or by 0.3 for an early metal's d and 0.7 for a metal's p."}, "notes": ["Our DFT code projects the states on free atoms' orbitals, made orthogonal by Löwdin's method, and our own script averages over energy, so counts and shares are approximate.", "A shell's centre is the mean energy of the middle 80% of its filled states, over all its element's atoms, and its marks are the means around their 10% and 90% points. Its count includes its share of the bonds, so a formally empty shell has one too.", "Energies are from the Fermi level, and states are counted down to −12 eV, or −17 for Zr 4d, Bi 6s and Bi 6p. A shell may have gaps between its marks, so its centre is a mean and needn't be a level. Weight in a distant band can pull a mark far out, and the centre too.", "Densities of states are of both spins, and are converged to about 5%, except beside narrow peaks and in dips. Those at the Fermi level are averaged over about 0.1 eV, so beside a steep edge they take in its tail.", "The rest of the states lies in shells that aren't named, such as most elements' outer s, or in no orbital, as between the atoms. Most metals' empty p shells aren't projected on, so their neighbours' counts and shares take in part of that weight.", "These states are calculated without spin–orbit coupling, which would split Au 5d and Bi 6p."], "structure": {"cell": {"a": 8.776, "c": 5.936}, "sites": [["Zr", "2c", "1/3", "2/3", 0], ["Zr", "2d", "1/3", "2/3", 0.5], ["Zr", "6k", 0.2634, 0, 0.2635], ["Au", "1a", 0, 0, 0], ["Bi", "6k", 0.3848, 0, 0.7558]], "relaxed_in": "r²SCAN", "starting_structure": "a guess, made by putting other elements into another crystal's structure, and relaxing or resizing it with learned potentials"}, "values": {"filled_shells": {"Zr 4d": {"electrons_per_atom": 3.2, "centre_eV": -1.91, "lower_mark_eV": -5.6, "upper_mark_eV": -0.3}, "Au 5d": {"electrons_per_atom": 9.4, "centre_eV": -5.49, "lower_mark_eV": -5.8, "upper_mark_eV": -4.2}, "Bi 6s": {"electrons_per_atom": 1.6, "centre_eV": -11.92, "lower_mark_eV": -12.6, "upper_mark_eV": -9.9}, "Bi 6p": {"electrons_per_atom": 3.5, "centre_eV": -3.68, "lower_mark_eV": -5.5, "upper_mark_eV": -2.1}}, "states_at_the_fermi_level_per_eV_per_atom": 0.67, "mean_states_per_eV_per_atom_in_ranges_from_the_fermi_level": {"−1.5 to 0 eV": 0.78, "−0.3 to 0 eV": 0.78, "0 to 0.3 eV": 0.62, "0 to 1.5 eV": 0.68}, "shares_at_the_fermi_level_percent": {"Zr 4d": 85, "Bi 6p": 5, "Au 5d": 1, "Bi 6s": 1, "the rest": 9}, "states_at_the_fermi_level_per_eV_per_atom_of_its_element": {"Zr 4d": 0.97, "Au 5d": 0.075, "Bi 6s": 0.012, "Bi 6p": 0.088}}, "ground_state": {"method": "r²SCAN", "program": "our DFT code", "energy_above_hull_meV_per_atom": 20, "magnetic_order": "none"}, "notes_on_the_results": {"notes": ["Within 1.5 eV of the Fermi level the density of states, per eV and atom and averaged over about 0.1 eV, is highest (1.14) at the upper end of that range. Within 1.5 eV of the Fermi level it is lowest (0.47) at +0.70 eV."]}, "run_times": {"this_property": ["Our DFT code, r²SCAN single point with density of states (17 atoms, 150 k-points, 891-point k-mesh for the density of states): 41 s on 16 vCPUs (AMD EPYC)."]}}